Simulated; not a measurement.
{"reaction": "MoF6 + SiH4 → Mo(SiH3)F5 + HF", "what": "Silylation in the gas: the SiH3 of SiH4 takes the place of F on Mo, and that leaves with its H.", "about": "One reaction of two uncharged molecules in the gas. The first is a precursor for atomic layer or chemical vapour deposition, a fragment of one or the product of its earlier exchanges, and the other a co-reactant, etchant, by-product or radical that it may meet. Such reactions run where doses overlap, and are only analogues of those on a surface. The reaction was listed by rule, so the same pair may react faster in another way, and its molecules may never have been made. Each is taken as a monomer, though some, such as BH3 and many of Al's, dimerise. Formulas show which atoms are joined, and no multiple bonds.", "method": {"program": "PySCF 2.15.1, in Gaussian basis sets with density fitting. Elements beyond Kr have scalar-relativistic core potentials, and lighter ones no relativity.", "search": "The learned potential OrbMol-v2 searched each molecule's shapes, conformers and spins. It sought the path from random guesses with the bonds half made, and by drawing the free molecules together, and followed each saddle down on both sides. Isomers of one complex are taken to interconvert freely.", "structures": "The lowest few forms of each molecule and the lowest path's saddles were relaxed in ωB97X-D3(BJ), in def2-TZVP with def2-SVP on C and H. So were that path's intermediates, and the reactants' complex and the deepest one where the potential binds them by over 34 kJ/mol, in one whole spin. That functional also gave the harmonic vibrations (by finite differences), the dipoles, the Mayer bond orders and the Hirshfeld charges, whose free atoms are spherical, spin-restricted Hartree–Fock ones. A structure that is marked as repeated is ωB97X-V's instead, as are its vibrations.", "energies": "Single points on those structures in def2-TZVPD, with no counterpoise correction. ωB97M-V is the main method, and each molecule has the spin that is lowest in it. Open shells are unrestricted, and so is a singlet saddle, pair's complex or molecule with a partly filled d shell, where ωB97X-D3(BJ) finds that lower. Those states were tested for stability only in that functional, from which the others start. The d⁰ molecules of Cr, Ru and Os were tested too, unless a doubt says otherwise, but are taken as open shells only where all four functionals prefer that by 8 kJ/mol or more, since exact exchange favours it. Other singlet molecules are restricted and untested. r²SCAN has no exact exchange, and usually puts barriers too low. Spin–orbit coupling is left out, but for the levels of free O, OH and halogen atoms, which are from separate first-order PBE0 runs in our DFT code.", "CCSD(T)": "On restricted Hartree–Fock orbitals with a frozen core, in def2-TZVPP, plus MP2's change on going to def2-QZVPP. It isn't extrapolated to a complete basis. Transition metals' outer s and p shells, and the d shells of Ga to Br and In to I, are correlated in these valence bases with no counterpoise correction, which overbinds their saddles and complexes (by up to 26 kJ/mol, or 39%, in a few tests in MP2).", "thermal_terms": "Ideal gases at 1 bar, of rigid rotors with unscaled harmonic vibrations, each in one conformer. The entropy of modes under about 100 cm⁻¹ is damped by Grimme's formula. All the methods share these terms."}, "known_errors": ["Against measurements on small molecules, ωB97M-V missed three of our five marks. Its reaction enthalpies are off by 7 kJ/mol on average (8%) in 27 cases with no transition metal, which passed, and by 20 (24%) in 14 with one, which missed. Its 16 rates of abstraction are off threefold on average, which passed. Its 12 other rates are off twentyfold, and their changes between like cases by 106%, which missed. The worst are its only two of transition metals: Ti(NMe2)4 with NH3 is ten million times too slow, for no known reason, and Fe(CO)4 with H2, which changes spin, 20,000 times too fast. Its 20 activation energies are off by 7 kJ/mol (42%), which missed. In that order CCSD(T), which lacks that Ti case, is off by 6%, 16%, elevenfold, eightfold and 21%. Four more cases have no calculated rate. Nearly all the rates are of silanes and germanes, and none is of Mo, W, Ru, Rh or Ir, nor of an exchange between centres, a silylation, an addition to an oxo or a transfer of O.", "In 47 random cases with a rate, most of them small, a separate search from other random starts gave one over ten times higher in 1 (2%), by 300,000 times, and over ten times lower in 2.", "DFT refines only the potential's lowest saddle for a stage, unless that fails. "], "molecules": {"MoF6": {"spin": "singlet", "reacting_bonds": ["Mo–F 1.82 Å, order 0.97"], "charges_e": ["Mo +1.15"], "dipole_D": 0.0, "symmetry_number": 24}, "SiH4": {"spin": "singlet", "reacting_bonds": ["H–Si 1.48 Å, order 0.96"], "dipole_D": 0.0, "symmetry_number": 12}, "Mo(SiH3)F5": {"spin": "singlet", "reacting_bonds": ["Mo–Si 2.53 Å, order 0.88"], "charges_e": ["Mo +0.95"], "dipole_D": 2.7, "symmetry_number": 1}, "HF": {"spin": "singlet", "reacting_bonds": ["H–F 0.93 Å, order 0.97"], "dipole_D": 1.9, "symmetry_number": 1}}, "reaction_enthalpy_at_298_K_kJ_mol": {"ωB97M-V": 70.3, "PW6B95-D3(BJ)": 71.3, "PBE0-D3(BJ)": 75.4, "r²SCAN-D4": 115.3, "CCSD(T)": 66.8, "range": "48.5 kJ/mol, 61% of their mean size", "signs": "agree"}, "of_which_zero_point_kJ_mol": 2.7, "reaction_entropy_at_298_K_J_mol_K": 25.8, "ωB97M-V_reaction_free_energy_at_1_bar_kJ_mol": {"100 °C": 60.9, "200 °C": 58.3, "300 °C": 55.5, "400 °C": 52.6}, "paths": [{"whole_spin": "singlet", "tries": 192, "path": "The lowest found, which DFT didn't confirm whole, so it has no rate. A lower one may exist.", "stages": [{"repeated": "So it was repeated in ωB97X-V, which gave any structure and vibrations here.", "no_saddle_in_DFT": "The potential has one between the reactants' complex and the products' complex. DFT converged one from it, but its descents didn't reach those minima.", "electronic_energy_of_the_potentials_saddle_over_the_free_reactants_kJ_mol": {"ωB97M-V": 179.5, "PW6B95-D3(BJ)": 169.7, "PBE0-D3(BJ)": 165.7, "r²SCAN-D4": 168.8, "range": "13.8 kJ/mol, 8% of their mean size", "signs": "agree"}}]}], "run_times": ["search over shapes, conformers and spins, with the learned potential OrbMol-v2, 4 runs (2 to 10 atoms): 12 to 28 s each on 4 vCPUs (AMD EPYC, Intel Xeon).", "ωB97X-D3(BJ) relaxations and vibrations, and single points in four functionals, in PySCF, 2 runs (7 to 10 atoms): 222 to 725 s each on 8 vCPUs (AMD EPYC, Intel Xeon).", "ωB97X-D3(BJ) relaxations and vibrations, and single points in four functionals, in PySCF, 2 runs (2 to 5 atoms): 10 to 24 s each on 4 vCPUs (AMD EPYC).", "search for a reaction's path, with the learned potential OrbMol-v2, 2 runs (12 atoms): 219 to 782 s each on 16 vCPUs (AMD EPYC, Intel Xeon).", "ωB97X-D3(BJ) saddle search and vibrations, and single points in four functionals, in PySCF (12 atoms): 5,587 s on 8 vCPUs (AMD EPYC).", "ωB97X-V saddle search and vibrations, and single points in four functionals, in PySCF (12 atoms): 7,815 s on 32 vCPUs (AMD EPYC).", "CCSD(T) in a triple-zeta basis, and MP2 in that and a quadruple-zeta one, in PySCF, 2 runs (7 to 10 atoms): 585 to 1,616 s each on 16 vCPUs (AMD EPYC).", "CCSD(T) in a triple-zeta basis, and MP2 in that and a quadruple-zeta one, in PySCF, 2 runs (2 to 5 atoms): 4 to 38 s each on 4 vCPUs (AMD EPYC)."]}